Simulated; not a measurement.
{"material": "R-3m RbNdSe₂(10-11) on I-42d AgAlSe₂(110)", "family": "junctions of semiconductors and insulators", "design": {"substrate": "AgAlSe2", "film": "RbNdSe2", "fit": 1}, "method": "One abrupt interface between two stoichiometric slabs in vacuum, at 0 K, with the film strained to the substrate. Indices are on the axes of each space group's standard setting. Each crystal was relaxed beforehand in r²SCAN+rVV10 in VASP. The learned potential PET-MAD ranked its faces and endings, and with D3 chose the arrangement, and but for magnetic metals and some other magnets set the film's thinning and inner displacements and each slab's far face, which DFT holds as they are. r²SCAN+rVV10 in our DFT code (PAW, 480 eV, dipole correction) relaxed up to 6 Å on each side of the interface, and the same atoms of each slab alone, for up to three pairs of endings. The values are those of the pair with the highest work of separation less the cost of its two cuts, which is the potential's less what the bare slabs gain in DFT. Band edges are those of the unstrained bulk crystals in HSE06, plus any spin–orbit shift from r²SCAN in VASP, lined up by the atoms' potentials in each slab's middle, and followed to the interface along any field there.", "check_against_measurements": {"summary": "The valence offsets were compared with published measurements on 103 pairs, whatever face was measured, and the conduction offsets on 40, many of them derived from measured gaps. They were 0.91 and 0.93 eV off (root mean square). Half of the valence offsets were within 0.38 eV, but 19 missed by over 1 eV, and the worst by 3.9 eV. Sorted afterwards, those with a face that is said to be made neutral by a partly filled plane, or with a warning of a field, did no better than predicting no change, and those with a gap of over 6 eV were about 1.2 eV off. The work and the dipole are unchecked. About a fifth of the library was added after this comparison: most of its magnets, ordered alloys and semimetals, every crystal of over 24 atoms, and those with Pr, Nd or a noble gas.", "properties": {"valence offset": {"bar": "missed, with a mean error in a change of 0.92 eV, against a bar of 0.35 and 1.76 for predicting no change", "least_change_taken_as_resolved": "0.95 eV"}, "conduction offset": {"bar": "missed, with a mean error in a change of 0.70 eV, against a bar of 0.35 and 1.42 for predicting no change", "least_change_taken_as_resolved": "0.95 eV"}}}, "known_limit": "Our DFT code often warns that a k-mesh, which is shifted off Γ, lacks the crystal's symmetry. For 107 bulk crystals with that warning, the HSE06 gaps were within 0.1 eV of VASP's. Its effect on the slabs is untested.", "warnings": ["The 4f electrons of Nd are held in the core, as for a trivalent atom, by pslibrary's PAW files with an added f projector that was set by agreement with VASP.", "In real RbNdSe₂, 4f levels can lie inside this gap, which may then be narrower, and neither code has them.", "Nothing tests how far the two crystals would react in time, or whether this interface could be grown. Other faces, endings or oxygen contents can give very different values."], "caution": "Some of these results are doubtful; see the notes after them.", "substrate": {"formula": "AgAlSe2", "space_group": "I-42d", "lattice_lengths_A": [5.976, 5.976, 10.875], "face": "(110)", "cells_in_the_ending": 1, "outer_planes_before_relaxing": "AgAlSe, Se at 0.3 Å, AgAlSe at 2.2 Å, Se at 2.4 Å", "on_the_relaxed_bare_face": "each element's outermost atom lies at a depth of 0.0 Å for Se, 1.1 Å for Ag and 1.2 Å for Al", "hse06_gap_eV": 2.31, "r2scan_rvv10_gap_without_spin_orbit_coupling_eV": 1.78, "spin_orbit_coupling_included": true, "bare_ionisation_energy_eV": 6.36, "bare_electron_affinity_eV": 4.05}, "film": {"formula": "RbNdSe2", "space_group": "R-3m", "lattice_lengths_A": [4.344, 4.344, 23.773], "face": "(10-11)", "cells_in_the_ending": 2, "outer_planes_before_relaxing": "Rb, Se₂ at 0.9 Å, Nd₂ at 1.9 Å, Se₂ at 2.8 Å", "on_the_relaxed_bare_face": "each element's outermost atom lies at a depth of 0.0 Å for Rb, 0.9 Å for Se and 2.1 Å for Nd", "note": "The lattice lengths are the unstrained crystal's, and the bare levels the strained film's.", "hse06_gap_eV": 2.51, "r2scan_rvv10_gap_without_spin_orbit_coupling_eV": 2.18, "spin_orbit_coupling_included": true, "bare_ionisation_energy_eV": 4.57, "bare_electron_affinity_eV": 2.06}, "fit": "4 cells of RbNdSe₂(10-11) on 3 of AgAlSe₂(110), with [1-210] along [1-10], in 137.9 Å² and 188 atoms; the film is strained by +1.7% and −2.7% in the plane and +0.2% along its normal", "values": {"valence_offset_eV": 0.1, "conduction_offset_eV": 0.3, "work_of_separation_J_per_m2": 0.55, "shortest_distance_across_A": 2.38, "interface_dipole_eV": -1.69, "alignment": "between types I and II, as the two valence edges are nearly level"}, "standard_errors": {}, "definitions": {"valence_offset_eV": "The film's valence edge less the substrate's.", "conduction_offset_eV": "The film's conduction edge less the substrate's.", "work_of_separation_J_per_m2": "The energy to part the interface into two relaxed slabs, with the film still strained.", "shortest_distance_across_A": "The shortest distance between an atom of the substrate and one of the film.", "interface_dipole_eV": "How far joining raises the film's levels against the substrate's, from where a common vacuum level puts them."}, "search": ["the learned potential PET-MAD, with D3's dispersion, relaxed 32 placings, and has a work of separation of 0.58 J/m² for this one", "AgAlSe₂ ends, before relaxing and in one cell of its face, in AgAlSe, Se at 0.3 Å, AgAlSe at 2.2 Å, Se at 2.4 Å", "RbNdSe₂(10-11) is made neutral by a partly filled outer plane, and ends, before relaxing and in 2 cells of its face, in Rb, Se₂ at 0.9 Å, Nd₂ at 1.9 Å, Se₂ at 2.8 Å", "the potential has no spin, and was given La in place of Nd"], "other_endings": [], "bonding": "shortest distance across 2.38 Å (Se–Al, the film's atom first); contacts within 1.17 times their covalent radii and 0.7 Å of both atoms' shortest: Se–Al 1.5 per nm² at 2.38–2.40 Å, Se–Ag 1.5 per nm² at 2.59–2.74 Å, Nd–Se 2.9 per nm² at 3.05–3.47 Å, Rb–Se 4.4 per nm² at 3.16–3.55 Å, Rb–Ag 1.5 per nm² at 3.21–3.58 Å", "structure": {"cell_A": [[5.186, 6.673, 0.0], [-15.474, 6.673, 0.0], [0.0, 0.0, 51.2]], "symbols": "Se Ag Al Se Se Ag Al Se Se Ag Al Se Se Ag Al Se Se Ag Al Se Se Ag Al Se Se Ag Al Se Se Ag Al Se Se Ag Al Se Se Ag Al Se Se Ag Al Se Se Ag Al Se Se Ag Al Se Se Ag Al Se Se Ag Al Se Se Ag Al Se Se Ag Al Se Se Ag Al Se Se Ag Al Se Se Ag Al Se Se Ag Al Se Se Ag Al Se Se Ag Al Se Se Ag Al Se Se Ag Al Se Se Ag Al Se Se Ag Al Se Rb Se Se Nd Nd Se Se Rb Rb Se Se Nd Nd Se Se Rb Rb Se Se Nd Nd Se Se Rb Rb Se Se Nd Nd Se Se Rb Rb Se Se Nd Nd Se Se Rb Rb Se Se Nd Nd Se Se Rb Rb Se Se Nd Nd Se Se Rb Rb Se Se Nd Nd Se Se Rb Rb Se Se Nd Nd Se Se Rb Rb Se Se Nd Nd Se Se Rb", "substrate_atoms": 108, "positions_from_the_learned_potential_A": [[-8.27, 9.34, 6.75], [-8.87, 7.11, 7.86], [-6.5, 10.2, 7.9], [-11.17, 5.79, 7.42], [-4.91, 9.13, 9.29], [-9.11, 9.88, 9.16], [-5.17, 6.74, 9.41], [-9.1, 12.56, 9.63], [-10.88, 5.98, 11.38], [-6.0, 10.02, 11.54], [-8.6, 6.67, 11.54], [-8.47, 9.06, 11.65], [-9.31, 12.39, 13.49], [-5.14, 6.67, 13.64], [-9.44, 10.01, 13.64], [-4.83, 9.3, 13.79], [-8.27, 9.3, 15.6], [-8.59, 6.67, 15.75], [-5.99, 10.01, 15.75], [-11.05, 5.72, 15.91], [-5.02, 9.05, 17.71], [-9.44, 10.01, 17.87], [-5.14, 6.67, 17.87], [-9.12, 12.63, 18.02], [-10.76, 5.79, 19.75], [-5.79, 9.78, 20.26], [-8.53, 6.62, 20.04], [-8.35, 9.0, 20.09], [-9.28, 12.29, 21.73], [-5.08, 6.63, 22.25], [-9.61, 9.93, 21.9], [-4.92, 9.3, 22.76], [-8.84, 9.09, 23.98], [-9.68, 6.47, 24.05], [-6.66, 10.04, 24.4], [-12.23, 5.7, 24.48], [0.32, 2.67, 6.75], [-0.28, 0.43, 7.86], [2.09, 3.53, 7.9], [2.6, 5.79, 7.42], [-11.79, 9.13, 9.29], [-0.52, 3.2, 9.16], [-12.05, 6.74, 9.41], [-0.51, 5.88, 9.63], [2.89, 5.98, 11.38], [2.58, 3.35, 11.54], [5.17, 6.67, 11.54], [0.11, 2.38, 11.65], [-0.72, 5.72, 13.49], [-12.03, 6.67, 13.64], [-0.85, 3.34, 13.64], [-11.71, 9.3, 13.79], [0.32, 2.62, 15.6], [5.19, 6.67, 15.75], [2.59, 3.34, 15.75], [2.72, 5.72, 15.91], [-11.9, 9.05, 17.71], [-0.85, 3.34, 17.87], [-12.03, 6.67, 17.87], [-0.53, 5.96, 18.02], [2.84, 6.08, 19.88], [2.48, 3.53, 19.77], [5.15, 6.67, 19.9], [0.14, 2.37, 20.04], [-0.63, 5.79, 21.85], [-11.86, 6.37, 22.0], [-0.89, 3.41, 21.91], [-11.81, 9.06, 21.83], [0.35, 2.92, 23.87], [-0.6, 0.54, 23.06], [2.46, 3.77, 23.26], [3.19, 5.5, 24.55], [-1.38, 9.34, 6.75], [-1.98, 7.11, 7.86], [-4.8, 3.53, 7.9], [-4.29, 5.79, 7.42], [-3.2, 2.46, 9.29], [-7.41, 3.2, 9.16], [1.72, 6.74, 9.41], [-7.4, 5.88, 9.63], [-4.0, 5.98, 11.38], [-4.3, 3.35, 11.54], [-1.71, 6.67, 11.54], [-1.59, 9.06, 11.65], [-7.61, 5.72, 13.49], [1.74, 6.67, 13.64], [-2.55, 10.01, 13.64], [-3.13, 2.62, 13.79], [-1.38, 9.3, 15.6], [-1.7, 6.67, 15.75], [-4.29, 3.34, 15.75], [-4.16, 5.72, 15.91], [-3.31, 2.38, 17.71], [-2.55, 10.01, 17.87], [1.74, 6.67, 17.87], [-7.42, 5.96, 18.02], [-4.0, 6.0, 19.88], [-4.43, 3.36, 19.92], [-1.72, 6.76, 19.97], [-1.73, 9.14, 20.31], [-7.71, 5.75, 22.17], [1.86, 6.46, 22.47], [-2.57, 10.01, 22.43], [-3.09, 2.51, 22.1], [-6.22, 2.81, 24.3], [-1.01, 6.77, 24.35], [-3.82, 3.49, 24.16], [-3.55, 5.82, 24.34], [-7.52, 9.49, 44.45], [-4.37, 9.71, 43.5], [-6.88, 6.38, 43.54], [-12.15, 10.43, 42.39], [-14.68, 7.07, 42.35], [-9.24, 10.83, 41.56], [-11.86, 7.56, 41.5], [-5.91, 11.0, 40.71], [-8.55, 7.58, 40.73], [2.55, 4.38, 39.64], [-0.06, 1.03, 39.63], [-10.11, 11.52, 38.69], [-12.7, 8.19, 38.69], [-12.53, 5.42, 37.69], [-9.94, 8.76, 37.69], [-9.25, 5.5, 36.83], [-6.65, 8.84, 36.83], [-11.11, 12.25, 35.97], [-13.7, 8.92, 35.97], [-13.53, 6.15, 34.97], [-10.93, 9.49, 34.97], [-10.76, 6.72, 33.97], [-8.17, 10.06, 33.97], [-7.48, 6.8, 33.11], [-4.88, 10.14, 33.11], [-14.53, 6.88, 32.24], [-11.93, 10.22, 32.24], [-11.74, 7.48, 31.17], [-9.15, 10.79, 31.18], [-8.98, 8.02, 30.17], [-6.33, 11.3, 30.34], [-5.7, 7.93, 29.47], [-8.27, 4.58, 29.44], [-12.49, 8.2, 28.27], [-9.83, 11.55, 28.35], [-9.67, 8.78, 27.3], [-12.06, 5.34, 27.52], [-6.57, 9.21, 26.64], [-9.35, 6.01, 26.77], [-6.49, 6.08, 25.5], [-2.38, 2.82, 44.45], [0.77, 3.04, 43.5], [3.45, 6.38, 43.54], [-7.01, 3.76, 42.39], [-4.35, 7.07, 42.35], [-4.1, 4.16, 41.56], [-1.53, 7.56, 41.5], [-0.77, 4.32, 40.71], [1.78, 7.58, 40.73], [-7.78, 4.38, 39.64], [-5.2, 7.71, 39.63], [-4.96, 4.85, 38.69], [-2.37, 8.19, 38.69], [-2.2, 5.42, 37.69], [-4.79, 2.08, 37.69], [1.08, 5.5, 36.83], [-1.51, 2.16, 36.83], [-5.97, 5.58, 35.97], [-3.37, 8.92, 35.97], [-3.2, 6.15, 34.97], [-5.79, 2.81, 34.97], [-0.43, 6.72, 33.97], [-3.02, 3.38, 33.97], [2.85, 6.8, 33.11], [0.26, 3.46, 33.11], [-4.2, 6.88, 32.24], [-6.79, 3.55, 32.24], [-1.45, 7.36, 31.16], [-4.04, 4.05, 31.15], [1.29, 7.91, 30.09], [-1.31, 4.56, 30.1], [-0.57, 1.4, 29.42], [2.11, 4.76, 28.91], [-2.58, 8.05, 28.5], [-5.12, 4.74, 28.47], [0.04, 8.6, 27.38], [-2.47, 5.33, 27.26], [-2.61, 2.53, 26.01], [0.21, 5.87, 26.48], [0.39, 0.66, 26.12]], "relaxed_positions_A": [[-8.27, 9.34, 6.75], [-8.87, 7.11, 7.86], [-6.5, 10.2, 7.9], [-11.17, 5.79, 7.42], [-4.91, 9.13, 9.29], [-9.11, 9.88, 9.16], [-5.17, 6.74, 9.41], [-9.1, 12.56, 9.63], [-10.88, 5.98, 11.38], [-6.0, 10.02, 11.54], [-8.6, 6.67, 11.54], [-8.47, 9.06, 11.65], [-9.31, 12.39, 13.49], [-5.14, 6.67, 13.64], [-9.44, 10.01, 13.64], [-4.83, 9.3, 13.79], [-8.27, 9.3, 15.6], [-8.59, 6.67, 15.75], [-5.99, 10.01, 15.75], [-11.05, 5.72, 15.91], [-5.02, 9.05, 17.71], [-9.44, 10.01, 17.87], [-5.14, 6.67, 17.87], [-9.12, 12.63, 18.02], [-10.76, 5.79, 19.74], [-5.8, 9.8, 20.31], [-8.53, 6.62, 20.05], [-8.36, 9.0, 20.1], [-9.28, 12.29, 21.73], [-5.07, 6.66, 22.26], [-9.62, 9.93, 21.92], [-4.91, 9.33, 22.8], [-8.85, 9.11, 24.01], [-9.69, 6.47, 24.05], [-6.68, 10.07, 24.43], [-12.27, 5.72, 24.52], [0.32, 2.67, 6.75], [-0.28, 0.43, 7.86], [2.09, 3.53, 7.9], [2.6, 5.79, 7.42], [-11.79, 9.13, 9.29], [-0.52, 3.2, 9.16], [-12.05, 6.74, 9.41], [-0.51, 5.88, 9.63], [2.89, 5.98, 11.38], [2.58, 3.35, 11.54], [5.17, 6.67, 11.54], [0.11, 2.38, 11.65], [-0.72, 5.72, 13.49], [-12.03, 6.67, 13.64], [-0.85, 3.34, 13.64], [-11.71, 9.3, 13.79], [0.32, 2.62, 15.6], [5.19, 6.67, 15.75], [2.59, 3.34, 15.75], [2.72, 5.72, 15.91], [-11.9, 9.05, 17.71], [-0.85, 3.34, 17.87], [-12.03, 6.67, 17.87], [-0.53, 5.96, 18.02], [2.83, 6.11, 19.9], [2.49, 3.56, 19.78], [5.14, 6.67, 19.9], [0.15, 2.38, 20.04], [-0.65, 5.79, 21.86], [-11.81, 6.31, 22.03], [-0.9, 3.42, 21.92], [-11.83, 9.04, 21.85], [0.32, 2.9, 23.88], [-0.66, 0.53, 23.0], [2.42, 3.75, 23.27], [3.17, 5.49, 24.52], [-1.38, 9.34, 6.75], [-1.98, 7.11, 7.86], [-4.8, 3.53, 7.9], [-4.29, 5.79, 7.42], [-3.2, 2.46, 9.29], [-7.41, 3.2, 9.16], [1.72, 6.74, 9.41], [-7.4, 5.88, 9.63], [-4.0, 5.98, 11.38], [-4.3, 3.35, 11.54], [-1.71, 6.67, 11.54], [-1.59, 9.06, 11.65], [-7.61, 5.72, 13.49], [1.74, 6.67, 13.64], [-2.55, 10.01, 13.64], [-3.13, 2.62, 13.79], [-1.38, 9.3, 15.6], [-1.7, 6.67, 15.75], [-4.29, 3.34, 15.75], [-4.16, 5.72, 15.91], [-3.31, 2.38, 17.71], [-2.55, 10.01, 17.87], [1.74, 6.67, 17.87], [-7.42, 5.96, 18.02], [-4.01, 6.0, 19.88], [-4.46, 3.35, 19.92], [-1.72, 6.77, 19.97], [-1.75, 9.15, 20.33], [-7.7, 5.76, 22.19], [1.79, 6.52, 22.54], [-2.56, 10.02, 22.47], [-3.11, 2.54, 22.12], [-6.23, 2.82, 24.34], [-0.99, 6.78, 24.42], [-3.82, 3.5, 24.21], [-3.54, 5.83, 24.38], [-7.45, 9.44, 44.29], [-4.31, 9.66, 43.34], [-6.81, 6.33, 43.39], [-12.09, 10.38, 42.23], [-14.62, 7.02, 42.19], [-9.18, 10.78, 41.41], [-11.8, 7.51, 41.34], [-5.85, 10.94, 40.55], [-8.48, 7.53, 40.57], [2.62, 4.33, 39.49], [0.01, 0.98, 39.48], [-10.04, 11.47, 38.54], [-12.64, 8.13, 38.54], [-12.46, 5.37, 37.54], [-9.87, 8.7, 37.54], [-9.18, 5.45, 36.68], [-6.59, 8.78, 36.68], [-11.04, 12.2, 35.81], [-13.64, 8.87, 35.81], [-13.46, 6.1, 34.81], [-10.87, 9.44, 34.81], [-10.7, 6.67, 33.81], [-8.1, 10.01, 33.81], [-7.41, 6.75, 32.95], [-4.82, 10.09, 32.95], [-14.46, 6.83, 32.09], [-11.87, 10.17, 32.09], [-11.69, 7.43, 31.1], [-9.1, 10.75, 31.1], [-8.95, 7.98, 30.11], [-6.31, 11.28, 30.27], [-5.67, 7.9, 29.4], [-8.25, 4.54, 29.35], [-12.44, 8.16, 28.23], [-9.77, 11.51, 28.3], [-9.62, 8.72, 27.36], [-12.04, 5.33, 27.53], [-6.58, 9.23, 26.66], [-9.36, 5.99, 26.73], [-6.48, 6.1, 25.51], [-2.31, 2.77, 44.29], [0.84, 2.99, 43.34], [3.52, 6.33, 43.39], [-6.94, 3.7, 42.23], [-4.29, 7.02, 42.19], [-4.03, 4.11, 41.41], [-1.47, 7.51, 41.34], [-0.7, 4.27, 40.55], [1.85, 7.53, 40.57], [-7.71, 4.33, 39.49], [-5.13, 7.66, 39.48], [-4.9, 4.8, 38.54], [-2.31, 8.13, 38.54], [-2.13, 5.37, 37.54], [-4.73, 2.03, 37.54], [1.15, 5.45, 36.68], [-1.44, 2.11, 36.68], [-5.9, 5.53, 35.81], [-3.31, 8.87, 35.81], [-3.13, 6.1, 34.81], [-5.72, 2.76, 34.81], [-0.37, 6.67, 33.81], [-2.96, 3.33, 33.81], [2.92, 6.75, 32.95], [0.32, 3.41, 32.95], [-4.13, 6.83, 32.09], [-6.72, 3.49, 32.09], [-1.41, 7.33, 31.08], [-4.0, 4.03, 31.06], [1.31, 7.9, 30.03], [-1.3, 4.56, 30.02], [-0.52, 1.41, 29.28], [2.18, 4.72, 28.88], [-2.55, 8.03, 28.42], [-5.1, 4.71, 28.42], [0.09, 8.56, 27.42], [-2.44, 5.32, 27.27], [-2.6, 2.54, 26.04], [0.23, 5.86, 26.5], [0.43, 0.54, 26.02]], "largest_force_eV_per_A": 0.032}, "notes_on_the_results": {"warnings": ["RbNdSe₂'s bare levels, and so the dipole, are those of its partly filled plane, and may be far from a real surface's. So may the line-up, where the crystals hardly bond.", "The joined cell has rearranged, moving an atom of Ag in AgAlSe₂ by 1.5 Å and an atom of Rb in RbNdSe₂ by 2.2 Å, and another search could end elsewhere."]}, "run_times": ["structure search with the learned potential PET-MAD and D3 (188 atoms): 334 s on 16 vCPUs (AMD EPYC).", "r²SCAN+rVV10 potentials and edges of a bulk crystal in our DFT code, 2 runs (4 to 8 atoms): 5 to 6 s each on 16 vCPUs (AMD EPYC).", "HSE06 band edges of a bulk crystal in our DFT code (8 atoms): 9 s on 16 vCPUs (AMD EPYC).", "HSE06 band edges of a bulk crystal in our DFT code (4 atoms): 32 s on 16 vCPUs (AMD EPYC).", "r²SCAN+rVV10 relaxation of a slab in our DFT code, 3 runs (80 to 188 atoms): 331 to 1,708 s each on 16 vCPUs (Intel Xeon).", "r²SCAN+rVV10 single point of a slab in our DFT code, 3 runs (80 to 188 atoms): 178 to 541 s each on 16 vCPUs (Intel Xeon)."]}